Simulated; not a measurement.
{"material": "P6₃/mmc BN(0001) on P6₃mc GaN(0001)A", "family": "junctions of semiconductors and insulators", "design": {"substrate": "GaN", "film": "BN", "fit": 1}, "method": "One abrupt interface between two stoichiometric slabs in vacuum, at 0 K, with the film strained to the substrate. Indices are on the axes of each space group's standard setting. Each crystal was relaxed beforehand in r²SCAN+rVV10 in VASP. The learned potential PET-MAD ranked its faces and endings, and with D3 chose the arrangement, and but for magnetic metals and some other magnets set the film's thinning and inner displacements and each slab's far face, which DFT holds as they are. r²SCAN+rVV10 in our DFT code (PAW, 480 eV, dipole correction) relaxed up to 6 Å on each side of the interface, and the same atoms of each slab alone, for up to three pairs of endings. The values are those of the pair with the highest work of separation less the cost of its two cuts, which is the potential's less what the bare slabs gain in DFT. Band edges are those of the unstrained bulk crystals in HSE06, plus any spin–orbit shift from r²SCAN in VASP, lined up by the atoms' potentials in each slab's middle, and followed to the interface along any field there.", "check_against_measurements": {"summary": "The valence offsets were compared with published measurements on 103 pairs, whatever face was measured, and the conduction offsets on 40, many of them derived from measured gaps. They were 0.91 and 0.93 eV off (root mean square). Half of the valence offsets were within 0.38 eV, but 19 missed by over 1 eV, and the worst by 3.9 eV. Sorted afterwards, those with a face that is said to be made neutral by a partly filled plane, or with a warning of a field, did no better than predicting no change, and those with a gap of over 6 eV were about 1.2 eV off. The work and the dipole are unchecked. About a fifth of the library was added after this comparison: most of its magnets, ordered alloys and semimetals, every crystal of over 24 atoms, and those with Pr, Nd or a noble gas.", "properties": {"valence offset": {"bar": "missed, with a mean error in a change of 0.92 eV, against a bar of 0.35 and 1.76 for predicting no change", "least_change_taken_as_resolved": "0.95 eV"}, "conduction offset": {"bar": "missed, with a mean error in a change of 0.70 eV, against a bar of 0.35 and 1.42 for predicting no change", "least_change_taken_as_resolved": "0.95 eV"}}}, "warnings": ["Nothing tests how far the two crystals would react in time, or whether this interface could be grown. Other faces, endings or oxygen contents can give very different values."], "caution": "Some of these results are doubtful; see the notes after them.", "substrate": {"formula": "GaN", "space_group": "P6_3mc", "lattice_lengths_A": [3.182, 3.182, 5.183], "face": "(0001)A", "cells_in_the_ending": 4, "outer_planes_before_relaxing": "N, Ga₄ at 2.0 Å, N₄ at 2.6 Å", "on_the_relaxed_bare_face": "each element's outermost atom lies at a depth of 0.0 Å for N and 1.1 Å for Ga", "hse06_gap_eV": 3.2, "r2scan_rvv10_gap_without_spin_orbit_coupling_eV": 2.32, "spin_orbit_coupling_included": true, "bare_ionisation_energy_eV": 7.56, "bare_electron_affinity_eV": 4.36}, "film": {"formula": "BN", "space_group": "P6_3/mmc", "lattice_lengths_A": [2.502, 2.502, 6.471], "face": "(0001)", "cells_in_the_ending": 1, "outer_planes_before_relaxing": "BN, BN at 3.2 Å", "on_the_relaxed_bare_face": "each element's outermost atom lies at a depth of 0.0 Å for N and 0.0 Å for B", "note": "The lattice lengths are the unstrained crystal's, and the bare levels the strained film's.", "hse06_gap_eV": 5.52, "r2scan_rvv10_gap_without_spin_orbit_coupling_eV": 4.72, "spin_orbit_coupling_included": false, "bare_ionisation_energy_eV": 6.11, "bare_electron_affinity_eV": 0.59}, "fit": "7 cells of BN(0001) on 4 of GaN(0001)A, with [1-540] along [11-20], in 35.1 Å² and 156 atoms; the film is strained by −3.9% and −3.9% in the plane and −2.0% along its normal", "values": {"valence_offset_eV": 2.2, "conduction_offset_eV": 4.51, "work_of_separation_J_per_m2": 0.58, "shortest_distance_across_A": 1.58, "interface_dipole_eV": 0.75, "alignment": "staggered (type II), with the lower conduction edge in GaN and the higher valence edge in BN"}, "standard_errors": {"valence_offset_eV": 0.12, "conduction_offset_eV": 0.12, "interface_dipole_eV": 0.12}, "definitions": {"valence_offset_eV": "The film's valence edge less the substrate's.", "conduction_offset_eV": "The film's conduction edge less the substrate's.", "work_of_separation_J_per_m2": "The energy to part the interface into two relaxed slabs, with the film still strained.", "shortest_distance_across_A": "The shortest distance between an atom of the substrate and one of the film.", "interface_dipole_eV": "How far joining raises the film's levels against the substrate's, from where a common vacuum level puts them.", "standard_errors": "Rough allowances for tied endings, a field in a slab, charge in r²SCAN's bands or a semimetal's gap on the k-mesh. They aren't statistical, and leave out the method's own error."}, "search": ["the learned potential PET-MAD, with D3's dispersion, relaxed 32 placings of 2 pairs of endings, and has a work of separation of 0.84 J/m² for this one", "GaN(0001)A is made neutral by a partly filled outer plane, and ends, before relaxing and in 4 cells of its face, in N, Ga₄ at 2.0 Å, N₄ at 2.6 Å", "BN ends, before relaxing and in one cell of its face, in BN, BN at 3.2 Å"], "other_endings": ["in the same DFT with GaN ending in Ga₃, N₄ at 0.6 Å, Ga₄ at 2.6 Å, which ranks 0.41 J/m² behind: valence offset −1.29 eV, conduction offset +1.03 eV, dipole −0.79 eV and work of separation 0.51 J/m², with a bare ionisation energy of 5.61 eV for GaN and N–Ga nearest across (its joined cell's furthest atom, of N, moved 0.55 Å; less sure, for a field in a slab, next to no gap in the joined cell and states deep in a bare slab's gap)"], "bonding": "shortest distance across 1.58 Å (B–N, the film's atom first); contacts within 1.17 times their covalent radii and 0.7 Å of both atoms' shortest: B–N 2.9 per nm² at 1.58 Å", "structure": {"cell_A": [[6.365, 0.0, 0.0], [-3.182, 5.512, 0.0], [0.0, 0.0, 56.0]], "symbols": "N N N Ga Ga Ga Ga N N N N Ga Ga Ga Ga N N N N Ga Ga Ga Ga N N N N Ga Ga Ga Ga N N N N Ga Ga Ga Ga N N N N Ga Ga Ga Ga N N N N Ga Ga Ga Ga N N N N Ga Ga Ga Ga N N N N Ga Ga Ga Ga N B N B N B N B N B N B N B N B N B N B N B N B N B N B N B N B N B N B N B N B N B N B N B N B N B N B N B N B N B N B N B N B N B N B N B N B N B N B N B N B N B N B N", "substrate_atoms": 72, "positions_from_the_learned_potential_A": [[3.21, 3.69, 7.59], [1.59, 0.89, 7.59], [-0.03, 3.69, 7.59], [1.59, 4.34, 8.2], [2.97, 1.96, 8.19], [-1.59, 4.59, 8.13], [0.22, 1.96, 8.2], [1.59, 4.61, 10.13], [3.2, 1.83, 10.13], [-1.59, 4.59, 10.15], [-0.01, 1.83, 10.13], [4.77, 0.92, 10.76], [3.21, 3.69, 10.76], [1.59, 0.89, 10.76], [-0.02, 3.69, 10.76], [4.77, 0.92, 12.71], [3.18, 3.67, 12.71], [1.59, 0.92, 12.71], [-0.0, 3.67, 12.71], [1.59, 4.59, 13.35], [3.18, 1.84, 13.35], [-1.59, 4.59, 13.35], [-0.0, 1.84, 13.35], [1.59, 4.59, 15.3], [3.18, 1.84, 15.3], [-1.59, 4.59, 15.3], [-0.0, 1.84, 15.3], [4.77, 0.92, 15.94], [3.18, 3.67, 15.94], [1.59, 0.92, 15.94], [-0.0, 3.67, 15.94], [4.77, 0.92, 17.89], [3.18, 3.67, 17.89], [1.59, 0.92, 17.89], [-0.0, 3.67, 17.89], [1.59, 4.59, 18.53], [3.18, 1.84, 18.53], [-1.59, 4.59, 18.53], [-0.0, 1.84, 18.53], [1.59, 4.59, 20.49], [3.18, 1.84, 20.49], [-1.59, 4.59, 20.49], [-0.0, 1.84, 20.49], [4.77, 0.92, 21.12], [3.18, 3.67, 21.12], [1.59, 0.92, 21.12], [-0.0, 3.67, 21.12], [4.77, 0.92, 23.08], [3.18, 3.67, 23.08], [1.59, 0.92, 23.08], [-0.0, 3.67, 23.08], [1.59, 4.59, 23.72], [3.18, 1.84, 23.72], [-1.59, 4.59, 23.72], [-0.0, 1.84, 23.72], [1.57, 4.58, 25.69], [3.18, 1.84, 25.66], [-1.56, 4.58, 25.7], [0.0, 1.87, 25.7], [4.79, 0.91, 26.24], [3.19, 3.69, 26.24], [1.58, 0.91, 26.24], [0.0, 3.67, 26.43], [4.76, 0.92, 28.18], [3.19, 3.65, 28.18], [1.61, 0.93, 28.18], [0.0, 3.67, 28.64], [1.73, 4.67, 29.02], [3.19, 1.83, 28.48], [-1.72, 4.67, 29.01], [0.0, 1.68, 29.02], [-3.18, 5.51, 30.13], [-0.28, 4.96, 48.41], [2.45, 0.76, 48.41], [2.44, 0.73, 45.14], [-0.29, 4.92, 45.14], [-0.28, 4.95, 41.9], [2.45, 0.75, 41.9], [2.45, 0.75, 38.72], [-0.28, 4.95, 38.72], [-0.38, 4.99, 35.52], [2.35, 0.79, 35.52], [-1.35, 3.94, 32.29], [-0.88, 2.62, 32.31], [1.09, 1.02, 48.41], [0.63, 2.33, 48.41], [0.62, 2.3, 45.14], [1.08, 0.99, 45.14], [1.09, 1.01, 41.9], [0.63, 2.33, 41.9], [0.63, 2.33, 38.72], [1.09, 1.02, 38.72], [0.99, 1.05, 35.5], [0.53, 2.36, 35.53], [-3.16, 5.51, 31.69], [3.66, 4.19, 32.17], [3.82, 4.17, 48.41], [-3.0, 5.48, 48.41], [-3.01, 5.45, 45.14], [3.81, 4.14, 45.14], [3.81, 4.16, 41.9], [-3.0, 5.48, 41.9], [-3.0, 5.48, 38.72], [3.82, 4.17, 38.72], [3.71, 4.2, 35.5], [0.08, 0.0, 35.49], [2.77, 3.16, 32.36], [3.21, 1.84, 32.54], [-0.73, 2.6, 48.41], [-1.18, 3.91, 48.41], [-1.2, 3.88, 45.14], [-0.74, 2.56, 45.14], [-0.73, 2.59, 41.9], [-1.19, 3.9, 41.9], [-1.19, 3.9, 38.72], [-0.73, 2.59, 38.72], [-0.83, 2.63, 35.52], [-1.29, 3.94, 35.53], [4.57, 1.56, 32.37], [5.03, 0.27, 32.2], [5.18, 0.23, 48.41], [4.73, 1.55, 48.41], [4.72, 1.51, 45.14], [5.17, 0.2, 45.14], [5.18, 0.23, 41.9], [4.72, 1.54, 41.9], [4.72, 1.54, 38.72], [5.18, 0.23, 38.72], [5.08, 0.26, 35.5], [4.62, 1.58, 35.51], [0.95, 4.74, 32.31], [1.4, 3.41, 32.32], [1.54, 3.38, 48.41], [1.09, 4.7, 48.41], [1.08, 4.66, 45.14], [1.53, 3.35, 45.14], [1.54, 3.38, 41.9], [1.09, 4.69, 41.9], [1.09, 4.69, 38.72], [1.54, 3.38, 38.72], [1.44, 3.41, 35.52], [0.99, 4.73, 35.53], [0.49, 2.34, 32.28], [0.95, 1.05, 32.17], [3.36, 1.81, 48.41], [2.91, 3.12, 48.41], [2.9, 3.09, 45.14], [3.35, 1.78, 45.14], [3.36, 1.8, 41.9], [2.91, 3.11, 41.9], [2.91, 3.12, 38.72], [3.36, 1.8, 38.72], [3.26, 1.84, 35.5], [2.81, 3.15, 35.51], [2.29, 0.79, 32.37], [-0.43, 4.99, 32.34]], "relaxed_positions_A": [[3.21, 3.69, 7.59], [1.59, 0.89, 7.59], [-0.03, 3.69, 7.59], [1.59, 4.34, 8.2], [2.97, 1.96, 8.19], [-1.59, 4.59, 8.13], [0.22, 1.96, 8.2], [1.59, 4.61, 10.13], [3.2, 1.83, 10.13], [-1.59, 4.59, 10.15], [-0.01, 1.83, 10.13], [4.77, 0.92, 10.76], [3.21, 3.69, 10.76], [1.59, 0.89, 10.76], [-0.02, 3.69, 10.76], [4.77, 0.92, 12.71], [3.18, 3.67, 12.71], [1.59, 0.92, 12.71], [0.0, 3.67, 12.71], [1.59, 4.59, 13.35], [3.18, 1.84, 13.35], [-1.59, 4.59, 13.35], [0.0, 1.84, 13.35], [1.59, 4.59, 15.3], [3.18, 1.84, 15.3], [-1.59, 4.59, 15.3], [0.0, 1.84, 15.3], [4.77, 0.92, 15.94], [3.18, 3.67, 15.94], [1.59, 0.92, 15.94], [0.0, 3.67, 15.94], [4.77, 0.92, 17.89], [3.18, 3.67, 17.89], [1.59, 0.92, 17.89], [0.0, 3.67, 17.89], [1.59, 4.59, 18.53], [3.18, 1.84, 18.53], [-1.59, 4.59, 18.53], [0.0, 1.84, 18.53], [1.59, 4.59, 20.49], [3.18, 1.84, 20.49], [-1.59, 4.59, 20.49], [0.0, 1.84, 20.49], [4.77, 0.92, 21.12], [3.18, 3.67, 21.12], [1.59, 0.92, 21.12], [0.0, 3.67, 21.12], [4.77, 0.92, 23.08], [3.18, 3.67, 23.08], [1.59, 0.92, 23.08], [0.0, 3.67, 23.08], [1.59, 4.59, 23.72], [3.18, 1.84, 23.72], [-1.59, 4.59, 23.72], [0.0, 1.84, 23.72], [1.56, 4.58, 25.68], [3.18, 1.84, 25.64], [-1.56, 4.58, 25.68], [-0.0, 1.87, 25.68], [4.78, 0.91, 26.25], [3.18, 3.69, 26.25], [1.58, 0.91, 26.25], [-0.0, 3.67, 26.47], [4.75, 0.92, 28.17], [3.18, 3.65, 28.17], [1.6, 0.94, 28.17], [-0.0, 3.67, 28.61], [1.73, 4.67, 29.04], [3.18, 1.84, 28.49], [-1.73, 4.68, 29.04], [-0.01, 1.67, 29.04], [-3.19, 5.51, 30.13], [-0.37, 4.98, 48.48], [2.36, 0.78, 48.47], [2.35, 0.75, 45.2], [-0.38, 4.95, 45.2], [-0.37, 4.98, 41.96], [2.36, 0.78, 41.96], [2.36, 0.78, 38.79], [-0.37, 4.98, 38.79], [-0.37, 4.99, 35.53], [2.35, 0.78, 35.58], [-1.34, 3.94, 32.26], [-0.88, 2.62, 32.23], [1.0, 1.05, 48.48], [0.54, 2.36, 48.47], [0.53, 2.33, 45.2], [0.99, 1.01, 45.2], [1.0, 1.04, 41.96], [0.54, 2.35, 41.96], [0.54, 2.35, 38.79], [1.0, 1.04, 38.79], [0.99, 1.05, 35.54], [0.54, 2.36, 35.51], [-3.15, 5.51, 31.7], [3.67, 4.19, 32.15], [3.72, 4.2, 48.48], [-3.1, 5.51, 48.47], [-3.11, 5.48, 45.2], [3.71, 4.16, 45.2], [3.72, 4.19, 41.96], [-3.1, 5.5, 41.96], [-3.1, 5.5, 38.79], [3.72, 4.19, 38.79], [3.72, 4.2, 35.54], [0.08, -0.0, 35.54], [2.78, 3.15, 32.36], [3.22, 1.84, 32.58], [-0.82, 2.62, 48.48], [-1.28, 3.93, 48.47], [-1.29, 3.9, 45.2], [-0.83, 2.59, 45.2], [-0.82, 2.62, 41.96], [-1.28, 3.93, 41.96], [-1.28, 3.93, 38.79], [-0.82, 2.62, 38.79], [-0.83, 2.62, 35.53], [-1.28, 3.94, 35.51], [4.58, 1.56, 32.38], [5.03, 0.27, 32.2], [5.09, 0.26, 48.48], [4.63, 1.57, 48.47], [4.62, 1.54, 45.2], [5.08, 0.23, 45.2], [5.09, 0.25, 41.96], [4.63, 1.57, 41.96], [4.63, 1.57, 38.79], [5.09, 0.25, 38.79], [5.08, 0.26, 35.54], [4.63, 1.57, 35.57], [0.95, 4.73, 32.28], [1.4, 3.41, 32.25], [1.45, 3.41, 48.48], [1.0, 4.72, 48.47], [0.99, 4.69, 45.2], [1.44, 3.38, 45.2], [1.45, 3.4, 41.96], [1.0, 4.72, 41.96], [1.0, 4.72, 38.79], [1.45, 3.4, 38.79], [1.44, 3.41, 35.53], [0.99, 4.72, 35.52], [0.5, 2.35, 32.24], [0.96, 1.05, 32.14], [3.27, 1.83, 48.48], [2.82, 3.15, 48.47], [2.8, 3.11, 45.2], [3.26, 1.8, 45.2], [3.27, 1.83, 41.96], [2.81, 3.14, 41.96], [2.81, 3.14, 38.79], [3.27, 1.83, 38.79], [3.26, 1.84, 35.58], [2.81, 3.15, 35.58], [2.3, 0.8, 32.38], [-0.42, 4.99, 32.29]], "largest_force_eV_per_A": 0.038}, "notes_on_the_results": {"warnings": ["The slab of GaN carries a field, by which its levels are put 0.77 eV lower at the interface than in its middle. The values are less sure for that.", "Alone, the slab of GaN has states deep in its gap, as a face that isn't fully reconstructed does. Its bare levels, the dipole and the work may therefore be far from a real surface's, and so may the line-up where the crystals hardly bond.", "In the slab of BN, the elements' potentials have shifted from the bulk's by amounts that differ by 0.37 eV, and their mean places its edges.", "The joined cell has next to no gap in r²SCAN, so the offsets depend on how the states there are filled.", "The joined cell has rearranged, moving an atom of N in GaN by 2.0 Å and an atom of B in BN by 2.5 Å, and another search could end elsewhere.", "Alone, the slab of GaN has rearranged, moving an atom of N by 2.0 Å. Its bare levels are that slab's, and the work is measured against it."]}, "run_times": ["structure search with the learned potential PET-MAD and D3 (156 atoms): 606 s on 16 vCPUs (AMD EPYC).", "r²SCAN+rVV10 potentials and edges of a bulk crystal in our DFT code, 2 runs (4 atoms): 3 to 6 s each on 16 vCPUs (AMD EPYC, Intel Xeon).", "HSE06 band edges of a bulk crystal in our DFT code, 2 runs (4 atoms): 4 to 9 s each on 16 vCPUs (AMD EPYC, Intel Xeon).", "r²SCAN+rVV10 relaxation of a slab in our DFT code, 5 runs (72 to 156 atoms): 53 to 849 s each on 16 vCPUs (AMD EPYC, Intel Xeon).", "r²SCAN+rVV10 single point of a slab in our DFT code, 5 runs (72 to 156 atoms): 18 to 200 s each on 16 vCPUs (AMD EPYC, Intel Xeon)."]}